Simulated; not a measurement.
{"formula": "Fr(H2SeO3)(HSeO3)", "space_group": "P1", "property": "Bader charges", "method": {"name": "r²SCAN, with Bader's analysis of the density", "program": "our DFT code", "known_error": "In our tests on over 100 crystals, our DFT code's and VASP's mean charges of an element differed by 0.01 e in the median, and by about 0.3 e at most, in perchlorates, where our DFT code's match a calculation with all the electrons."}, "notes": ["Sites are numbered by element in the order of the structure's list, and are given only where an element's atoms differ by 0.05 e or more.", "A Bader charge is not an oxidation state: in a salt it's usually smaller, and in an alloy it also counts how the atoms share the space.", "Our own script averages the atoms' charges, and gives any maximum of the density on a bond between two like atoms of a non-metal or metalloid to those atoms.", "The values leave out spin–orbit coupling.", "The remaining notes are on the crystal's structure and ground state.", "Nearly all the compounds of Fr from which the hull is built are copies of like elements' compounds, so a missing competing phase is likelier than usual.", "The gap in r²SCAN is typically 20 to 30% too narrow, by our tests."], "structure": {"cell": {"a": 6.007, "b": 6.584, "c": 9.438, "alpha": 92.21, "beta": 106.48, "gamma": 91.51}, "sites": [["Fr", "1a", 0, 0, 0], ["Fr", "1a", 0.2369, 0.5271, 0.3302], ["H", "1a", 0.3645, 0.0522, 0.4112], ["H", "1a", 0.5751, 0.7802, 0.6739], ["H", "1a", 0.5875, 0.2778, 0.1375], ["H", "1a", 0.6402, 0.2977, 0.6492], ["H", "1a", 0.6591, 0.7757, 0.2053], ["H", "1a", 0.8818, 0.4781, 0.9279], ["Se", "1a", 0.3157, 0.0337, 0.6949], ["Se", "1a", 0.5066, 0.5148, 0.9518], ["Se", "1a", 0.7405, 0.0401, 0.3852], ["Se", "1a", 0.9423, 0.5307, 0.6509], ["O", "1a", 0.0273, 0.4357, 0.8201], ["O", "1a", 0.2211, 0.0976, 0.5177], ["O", "1a", 0.4064, 0.7799, 0.6736], ["O", "1a", 0.4318, 0.0254, 0.3239], ["O", "1a", 0.4448, 0.3184, 0.0585], ["O", "1a", 0.4712, 0.7202, 0.0484], ["O", "1a", 0.5715, 0.1601, 0.7614], ["O", "1a", 0.678, 0.3836, 0.5708], ["O", "1a", 0.7776, 0.8001, 0.3053], ["O", "1a", 0.7924, 0.1984, 0.2658], ["O", "1a", 0.8146, 0.5074, 0.0148], ["O", "1a", 0.8405, 0.7583, 0.6762]], "relaxed_in": "r²SCAN", "starting_structure": "a guess, made by putting other elements into another crystal's structure, with its cell estimated from like compounds, by learned potentials and a fit to DFT's volumes"}, "values": {"mean_charges_e": {"Fr": 0.93, "H": 0.65, "Se": 2.06, "O": -1.17}, "charges_of_unlike_sites_e": {"Se1": 2.03, "Se2": 2.09, "Se3": 2.1, "Se4": 2.03}, "mean_basin_volumes_Å3": {"Fr": 40.3, "H": 1.4, "Se": 15.9, "O": 17.1}}, "ground_state": {"method": "r²SCAN", "program": "our DFT code", "energy_above_hull_meV_per_atom": 0, "magnetic_order": "none"}, "run_times": {"this_property": ["Our DFT code, r²SCAN single point with Bader charges (24 atoms, 96 k-points): 57 s on 16 vCPUs (Intel Xeon)."]}}